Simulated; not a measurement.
{"formula": "Na5Ti2F13", "space_group": "C2/m", "property": "band gap", "method": {"name": "HSE06, without phonons or spin–orbit coupling, but for the values that name the coupling", "program": "dft", "known_error": "We have no test on such crystals, and in our tests on other compounds of early transition metals HSE06 was usually wider than the measured gap, mostly an edge of absorption, by 0.4 to 1.0 eV."}, "notes": ["HSE06's band edges were sought on its k-mesh, at points where the ground state's bands lie at or near their edges, and where its own levels pointed to a narrower gap. So a place that symmetry doesn't fix is usually taken from those bands, and is only rough.", "Coordinates of k are in the reciprocal axes of the conventional cell."], "values": {"band_gap_eV": 6.23, "gap_type": "indirect", "valence_top_at": "zone-boundary point k = (1, 0, −0.5)", "conduction_bottom_at": "Γ", "least_direct_gap_eV": 6.28, "least_direct_gap_at": "near k = (0.84, 0, −0.19)", "band_gap_with_spin_orbit_eV": 6.23}, "structure": {"cell": {"a": 11.142, "b": 5.368, "c": 8.172, "beta": 96.76}, "sites": [["Na", "2a", 0, 0, 0], ["Na", "4i", 0.1584, 0, 0.4296], ["Na", "4i", 0.2791, 0, 0.8447], ["Ti", "4i", 0.4258, 0, 0.2581], ["F", "2d", 0, 0.5, 0.5], ["F", "8j", 0.0562, 0.2691, 0.2515], ["F", "8j", 0.1334, 0.2829, 0.9225], ["F", "8j", 0.178, 0.2697, 0.6431]], "relaxed_in": "r²SCAN", "starting_structure": "a guess, made by putting other elements into another crystal's structure, and relaxing or resizing it with learned potentials"}, "ground_state": {"method": "r²SCAN", "program": "dft", "energy_above_hull_meV_per_atom": 37, "band_gap_eV": 4.55, "magnetic_order": "none"}, "notes_on_the_results": {"notes": ["Spin–orbit coupling doesn't change the gap in r²SCAN on this structure, and so is taken not to change HSE06's."]}, "run_times": {"this_property": ["HSE06 single point with band energies (20 atoms, 30 k-points, bands at 8 k-points): 46 s on 16 vCPUs (Intel Xeon).", "r²SCAN+SOC single point with band energies (20 atoms, 50 k-points, with a search for the band edges over many further k-points): 16 s on 16 vCPUs (Intel Xeon).", "Together these used 17 vCPU-minutes.", "Of these, the runs added for a study of the band edges with spin–orbit coupling (methods run: r²SCAN+SOC) used 4.3 vCPU-minutes.", "A calculation may also rest on runs that weren't added for it."]}}